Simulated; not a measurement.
{"title": "P (adatom) + As (top layer) → P (top layer) + As (adatom), on Si(001)-2×1, with its top layer of As", "sort": "incorporation of an adatom", "process": "epitaxy on Si from the vapour, or its doping, pretreatment or contamination", "equation": "P (adatom) + As (top layer) → P (top layer) + As (adatom)", "surface": "Si(001)-2×1, with its top layer of As: rows of dimers, eight to a cell. It is clean.", "series": [{"series": "incorporation of an adatom, as the top layers change (dopant: P; crystal: Si; face: (001)-2×1; cover: none)", "what_changes": "the top layers", "here": "with its top layer of As"}, {"series": "incorporation of an adatom, as the dopant changes (crystal: Si; face: (001)-2×1; cover: none; top layers: with its top layer of As)", "what_changes": "the dopant", "here": "P"}], "method": {"slab": "The slab has 7 atomic layers, and was built at the bulk's r²SCAN+rVV10 lattice constants. Its lowest two layers are held, as is the underside's ending of H. The top's reconstruction and cover were chosen, and weren't tested against others. For this record DFT relaxed all but the 64 held atoms of the slab's 145 (Si₉₆As₁₆PH₃₂), in a periodic cell of 15.37 by 15.37 Å at 90° (2.36 nm²) that is 22.5 Å high.", "dft": "Plane-wave PAW DFT in our DFT code, with a cutoff of 510 eV (around which the plane waves fade out), the single k-point (0.25, 0.25), Gaussian smearing of 0.02 eV and a dipole correction. Structures were converged on r²SCAN+rVV10's own forces, to 0.03 eV/Å unless a doubt says otherwise, by our optimiser, in which a learned potential only chooses the next point. Each energy is then a single point with a search for lower electronic states, magnetic ones included. The values in HSE06-D3(BJ), rev-vdW-DF2 and RPBE are such single points on r²SCAN+rVV10's structures, and not those methods' own minima or saddles. RPBE has no dispersion term, so can put a state that dispersion binds, as it does a large adsorbed molecule, far too high.", "search": "Where a state's sites or forms were searched, that was done with the potential PET-MAD (PET-MAD-S 1.6, learned from r²SCAN without spin), with D3(BJ) added. DFT relaxed the lowest few, and its lowest is given, passing over any that were seen to have split or swapped atoms. A lower form may exist. Further starts, with the atom inside an opened dimer, were built by rule.", "warnings": "The optimiser's points go through the program's interface for dynamics, which can warn of a trajectory's energy whenever the search jumps to an unrelated structure. A real change of electronic state at a given structure shows against its single point, and is then listed as a doubt."}, "known_errors": ["This sort of energy hasn't been checked against measurements.", "On our structures, mostly of non-metals, VASP's single points repeated 133 of r²SCAN+rVV10's barriers to 0.008 eV on average (1% of their mean size), and 159 reaction energies to 0.012 eV (1%). A finer k-mesh moved such values by under 0.01 eV on average (under 1%), and by 0.17 eV at most.", "Energies are electronic ones, extrapolated to no smearing, with no zero-point, thermal or entropy terms and no spin–orbit coupling. They hold for this slab and coverage, and the slab's size wasn't varied for this case."], "values": [{"quantity": "incorporation energy", "definition": "The change in energy as an adatom of P and one As atom of the top layer swap roles, which is negative where that is favoured. Each adatom is in the lowest place that was found near the site, other than those in which it enters the lattice, which can be lower. No path between the two was calculated.", "eV": {"r²SCAN+rVV10": -0.25, "HSE06-D3(BJ)": -0.24, "rev-vdW-DF2": -0.26, "RPBE": -0.27}, "agreement": "The slab's 3 methods with dispersion agree on the sign, and span 0.02 eV, or 8% of r²SCAN+rVV10's value. RPBE, without dispersion, has the same sign as r²SCAN+rVV10."}], "states": {"about": "All of these are r²SCAN+rVV10's, unless a key names another method. An atom's number is its place in the cell, and a bonded neighbour is any atom within about 1.3 times the sum of the covalent radii, which at a saddle can be a mere contact. Bader's charges are left out where their basins were doubtful, and on a slab with covalent bonds between like atoms, where their signs can mislead. Löwdin's are on another scale, and are too positive by the electrons that their orbitals miss, as their mean shows. Atoms' moments are Hirshfeld's. A slab's gap and edges are those of the whole thin slab at its k-points, surface states and underside included, so they aren't the material's own. Those points omit Γ, so they can overstate even the slab's gap, and serve only to compare states. The dipole is the whole cell's, and is positive where its positive end is on top.", "each": [{"state": "P as an adatom", "formula": "Si₉₆As₁₆PH₃₂", "forms_relaxed_by_dft": 6, "bonded_neighbours_Å": {"P145": "As11 2.31, As12 2.31", "As11": "P145 2.31, Si23 2.42, Si27 2.43"}, "loewdin_charges_e": {"P145": 0.01, "As11": -0.05, "mean of all atoms": 0.04}, "moments_muB": {"cell": 1.0, "P145": 0.67}, "gap_eV": {"r²SCAN+rVV10": 1.2, "HSE06-D3(BJ)": 1.62}, "band_edges_from_the_vacuum_eV": {"r²SCAN+rVV10": {"highest_filled": -5.85, "lowest_empty": -4.65}, "HSE06-D3(BJ)": {"highest_filled": -6.07, "lowest_empty": -4.44}}, "dipole_e_Å": -0.69, "positions_Å": "As11 7.61 7.68 15.20; As12 11.61 7.68 15.20; Si23 7.80 5.75 13.75; Si27 7.77 9.62 13.75; P145 9.61 8.18 16.25"}, {"state": "P in the top layer, and the As atom that it displaced as an adatom nearby", "formula": "Si₉₆As₁₆PH₃₂", "forms_relaxed_by_dft": 9, "bonded_neighbours_Å": {"As145": "P11 2.31, As12 2.45", "P11": "Si23 2.31, Si27 2.31, As145 2.31"}, "loewdin_charges_e": {"As145": 0.1, "P11": -0.13, "mean of all atoms": 0.04}, "moments_muB": {"cell": 1.0, "As145": 0.71}, "gap_eV": {"r²SCAN+rVV10": 1.09, "HSE06-D3(BJ)": 1.54}, "band_edges_from_the_vacuum_eV": {"r²SCAN+rVV10": {"highest_filled": -5.85, "lowest_empty": -4.76}, "HSE06-D3(BJ)": {"highest_filled": -6.06, "lowest_empty": -4.52}}, "dipole_e_Å": -0.63, "positions_Å": "P11 7.61 7.69 15.07; As12 11.65 7.68 15.20; Si23 7.80 5.80 13.75; Si27 7.77 9.57 13.74; As145 9.51 8.06 16.34"}]}, "run_times": ["relaxations with the learned potential PET-MAD and D3(BJ), 2 runs (145 atoms): 274 to 617 s each on 8 vCPUs (AMD EPYC, Intel Xeon).", "r²SCAN+rVV10 relaxation in our DFT code, with the learned potential PET-MAD choosing the steps, 15 runs (145 atoms): 265 to 1,913 s each on 16 vCPUs (AMD EPYC, Intel Xeon).", "r²SCAN+rVV10 single point in our DFT code, with a search for lower electronic states, 15 runs (145 atoms): 126 to 303 s each on 16 vCPUs (AMD EPYC, Intel Xeon 6975P-C).", "rev-vdW-DF2 single point in our DFT code, with a search for lower electronic states, 2 runs (145 atoms): 92 to 139 s each on 16 vCPUs (AMD EPYC).", "RPBE single point in our DFT code, with a search for lower electronic states, 2 runs (145 atoms): 227 to 518 s each on 16 vCPUs (AMD EPYC 9755, Intel Xeon).", "HSE06-D3(BJ) single point in our DFT code, with a search for lower electronic states, 2 runs (145 atoms): 496 to 870 s each on 16 vCPUs (AMD EPYC, Intel Xeon)."]}